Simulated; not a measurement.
{"formula": "Fr2B12H12", "space_group": "Fm-3", "property": "Bader charges", "method": {"name": "r²SCAN, with Bader's analysis of the density", "program": "our DFT code", "known_error": "In our tests on over 100 crystals, our DFT code's and VASP's mean charges of an element differed by 0.01 e in the median, and by about 0.3 e at most, in perchlorates, where our DFT code's match a calculation with all the electrons."}, "notes": ["A Bader charge is not an oxidation state: in a salt it's usually smaller, and in an alloy it also counts how the atoms share the space.", "Our own script averages the atoms' charges, and gives any maximum of the density on a bond between two like atoms of a non-metal or metalloid to those atoms.", "The values leave out spin–orbit coupling.", "The remaining notes are on the crystal's structure and ground state.", "Nearly all the compounds of Fr from which the hull is built are copies of like elements' compounds, so a missing competing phase is likelier than usual.", "The gap in r²SCAN is typically 20 to 30% too narrow, by our tests."], "values": {"mean_charges_e": {"Fr": 0.9, "B": 0.5, "H": -0.65}, "mean_basin_volumes_Å3": {"Fr": 42.3, "B": 6.7, "H": 11.8}}, "structure": {"cell": {"a": 11.463}, "sites": [["Fr", "8c", 0.25, 0.25, 0.25], ["B", "48h", 0, 0.0774, 0.1254], ["H", "48h", 0, 0.1317, 0.2147]], "relaxed_in": "r²SCAN", "starting_structure": "a guess, made by putting other elements into another crystal's structure, with its cell estimated from like compounds, by learned potentials and a fit to DFT's volumes"}, "ground_state": {"method": "r²SCAN", "program": "our DFT code", "energy_above_hull_meV_per_atom": 0, "magnetic_order": "none"}, "notes_on_the_results": {"notes": ["The basins leave out 19% of the cell, where the density is under 0.001 electrons per bohr³."]}, "run_times": {"this_property": ["Our DFT code, r²SCAN single point with Bader charges (26 atoms, 5×5×5 k-mesh): 13 s on 4 vCPUs (AMD EPYC)."]}}